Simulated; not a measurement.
{"formula": "Rb2AsCl3F2", "space_group": "P-1", "property": "Bader charges", "method": {"name": "r²SCAN+rVV10, with Bader's analysis of the density", "program": "our DFT code", "known_error": "In our tests on over 100 crystals, our DFT code's and VASP's mean charges of an element differed by 0.01 e in the median, and by about 0.3 e at most, in perchlorates, where our DFT code's match a calculation with all the electrons."}, "notes": ["Sites are numbered by element in the order of the structure's list, and are given only where an element's atoms differ by 0.05 e or more.", "A Bader charge is not an oxidation state: in a salt it's usually smaller, and in an alloy it also counts how the atoms share the space.", "Our own script averages the atoms' charges, and gives any maximum of the density on a bond between two like atoms of a non-metal or metalloid to those atoms.", "The remaining notes are on the crystal's structure and ground state.", "The gap of a halide in r²SCAN+rVV10 is typically 25 to 35% too narrow, by our tests."], "structure": {"cell": {"a": 7.277, "b": 7.281, "c": 12.766, "alpha": 84.56, "beta": 79.05, "gamma": 60.13}, "sites": [["Rb", "2i", 0.1048, 0.003, 0.6788], ["Rb", "2i", 0.3029, 0.3337, 0.0906], ["Rb", "2i", 0.4359, 0.3347, 0.6863], ["As", "1a", 0, 0, 0], ["As", "2i", 0.2006, 0.3357, 0.3902], ["Cl", "1f", 0.5, 0, 0.5], ["Cl", "2i", 0.1607, 0.6782, 0.885], ["Cl", "2i", 0.1863, 0.6777, 0.4995], ["Cl", "2i", 0.2389, 0.1223, 0.8854], ["Cl", "2i", 0.2843, 0.8, 0.1147], ["F", "2i", 0.0255, 0.5375, 0.307], ["F", "2i", 0.2287, 0.1362, 0.306], ["F", "2i", 0.4271, 0.3363, 0.3057]], "relaxed_in": "r²SCAN+rVV10", "starting_structure": "a guess, made by putting other elements into another crystal's structure, and relaxing or resizing it with learned potentials"}, "values": {"mean_charges_e": {"Rb": 0.88, "As": 1.75, "Cl": -0.68, "F": -0.73}, "charges_of_unlike_sites_e": {"As1": 1.36, "As2": 1.95, "Cl1": -0.72, "Cl2": -0.66, "Cl3": -0.75, "Cl4": -0.66, "Cl5": -0.66}, "mean_basin_volumes_Å3": {"Rb": 26.3, "As": 13.7, "Cl": 31.4, "F": 15.8}}, "ground_state": {"method": "r²SCAN+rVV10", "program": "our DFT code", "energy_above_hull_meV_per_atom": 0, "magnetic_order": "none"}, "run_times": {"this_property": ["Our DFT code, r²SCAN+rVV10 single point with Bader charges (24 atoms, 75 k-points): 32 s on 16 vCPUs (Intel Xeon)."]}}